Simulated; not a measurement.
{"material": "I4₁/a NbO₂(100) on R-3m CuInO₂(01-12)", "family": "junctions of semiconductors and insulators", "design": {"substrate": "CuInO2", "film": "NbO2", "fit": 1}, "method": "One abrupt interface between two stoichiometric slabs in vacuum, at 0 K, with the film strained to the substrate. Indices are on the axes of each space group's standard setting. Each crystal was relaxed beforehand in r²SCAN+rVV10 in VASP. The learned potential PET-MAD ranked its faces and endings, and with D3 chose the arrangement, and but for magnetic metals and some other magnets set the film's thinning and inner displacements and each slab's far face, which DFT holds as they are. r²SCAN+rVV10 in our DFT code (PAW, 480 eV, dipole correction) relaxed up to 6 Å on each side of the interface, and the same atoms of each slab alone, for up to three pairs of endings. The values are those of the pair with the highest work of separation less the cost of its two cuts, which is the potential's less what the bare slabs gain in DFT. Band edges are those of the unstrained bulk crystals in HSE06, plus any spin–orbit shift from r²SCAN in VASP, lined up by the atoms' potentials in each slab's middle, and followed to the interface along any field there.", "check_against_measurements": {"summary": "The valence offsets were compared with published measurements on 103 pairs, whatever face was measured, and the conduction offsets on 40, many of them derived from measured gaps. They were 0.91 and 0.93 eV off (root mean square). Half of the valence offsets were within 0.38 eV, but 19 missed by over 1 eV, and the worst by 3.9 eV. Sorted afterwards, those with a face that is said to be made neutral by a partly filled plane, or with a warning of a field, did no better than predicting no change, and those with a gap of over 6 eV were about 1.2 eV off. The work and the dipole are unchecked. About a fifth of the library was added after this comparison: most of its magnets, ordered alloys and semimetals, every crystal of over 24 atoms, and those with Pr, Nd or a noble gas.", "properties": {"valence offset": {"bar": "missed, with a mean error in a change of 0.92 eV, against a bar of 0.35 and 1.76 for predicting no change", "least_change_taken_as_resolved": "0.95 eV"}, "conduction offset": {"bar": "missed, with a mean error in a change of 0.70 eV, against a bar of 0.35 and 1.42 for predicting no change", "least_change_taken_as_resolved": "0.95 eV"}}}, "known_limit": "Our DFT code often warns that a k-mesh, which is shifted off Γ, lacks the crystal's symmetry. For 107 bulk crystals with that warning, the HSE06 gaps were within 0.1 eV of VASP's. Its effect on the slabs is untested.", "warnings": ["Only those faces of NbO₂ that have small cells were tried, so it may have one of lower energy.", "Nothing tests how far the two crystals would react in time, or whether this interface could be grown. Other faces, endings or oxygen contents can give very different values."], "caution": "Some of these results are doubtful; see the notes after them.", "substrate": {"formula": "CuInO2", "space_group": "R-3m", "lattice_lengths_A": [3.299, 3.299, 17.358], "face": "(01-12)", "cells_in_the_ending": 1, "outer_planes_before_relaxing": "O, CuIn at 0.6 Å, O at 1.1 Å, O at 2.7 Å", "on_the_relaxed_bare_face": "each element's outermost atom lies at a depth of 0.0 Å for O, 0.6 Å for Cu and 0.6 Å for In", "hse06_gap_eV": 1.69, "r2scan_rvv10_gap_without_spin_orbit_coupling_eV": 0.66, "spin_orbit_coupling_included": true, "bare_ionisation_energy_eV": 5.67, "bare_electron_affinity_eV": 3.98}, "film": {"formula": "NbO2", "space_group": "I4_1/a", "lattice_lengths_A": [13.685, 13.685, 5.986], "face": "(100)", "cells_in_the_ending": 1, "outer_planes_before_relaxing": "O₄, Nb₈O₈ at 1.5 Å, O₄ at 3.0 Å", "on_the_relaxed_bare_face": "each element's outermost atom lies at a depth of 0.0 Å for O and 1.2 Å for Nb", "note": "The lattice lengths are the unstrained crystal's, and the bare levels the strained film's.", "hse06_gap_eV": 1.52, "r2scan_rvv10_gap_without_spin_orbit_coupling_eV": 0.72, "spin_orbit_coupling_included": true, "bare_ionisation_energy_eV": 4.95, "bare_electron_affinity_eV": 3.43}, "fit": "1 cell of NbO₂(100) on 4 of CuInO₂(01-12), with [001] along [01-1-1], in 80.4 Å² and 336 atoms; the film is strained by +1.8% and −3.6% in the plane and +0.3% along its normal", "values": {"valence_offset_eV": 0.52, "conduction_offset_eV": 0.35, "work_of_separation_J_per_m2": 0.93, "shortest_distance_across_A": 2.1, "interface_dipole_eV": -0.2, "alignment": "staggered (type II), with the lower conduction edge in CuInO₂ and the higher valence edge in NbO₂"}, "standard_errors": {"work_of_separation_J_per_m2": 0.05, "interface_dipole_eV": 0.01}, "definitions": {"valence_offset_eV": "The film's valence edge less the substrate's.", "conduction_offset_eV": "The film's conduction edge less the substrate's.", "work_of_separation_J_per_m2": "The energy to part the interface into two relaxed slabs, with the film still strained.", "shortest_distance_across_A": "The shortest distance between an atom of the substrate and one of the film.", "interface_dipole_eV": "How far joining raises the film's levels against the substrate's, from where a common vacuum level puts them.", "standard_errors": "Rough allowances for tied endings, a field in a slab, charge in r²SCAN's bands or a semimetal's gap on the k-mesh. They aren't statistical, and leave out the method's own error."}, "search": ["the learned potential PET-MAD, with D3's dispersion, relaxed 32 placings of 2 pairs of endings, and has a work of separation of 1.01 J/m² for this one", "CuInO₂ ends, before relaxing and in one cell of its face, in O, CuIn at 0.6 Å, O at 1.1 Å, O at 2.7 Å", "NbO₂ ends, before relaxing and in one cell of its face, in O₄, Nb₈O₈ at 1.5 Å, O₄ at 3.0 Å"], "other_endings": ["in the same DFT with NbO₂ ending in another arrangement of the same planes, which ranks 0.09 J/m² behind: valence offset +0.51 eV, conduction offset +0.34 eV, dipole −0.21 eV and work of separation 0.83 J/m², with a bare ionisation energy of 4.95 eV for NbO₂ and O–In nearest across (its joined cell's furthest atom, of O, moved 1.20 Å; less sure, for a field in a slab, next to no gap in the joined cell, states deep in a bare slab's gap and a rearranged joined cell)", "another pair of endings ties with the first, in this ranking or in the potential's alone, so its values could have come first"], "bonding": "shortest distance across 2.10 Å (Nb–O, the film's atom first); contacts within 1.17 times their covalent radii and 0.7 Å of both atoms' shortest: Nb–O 2.5 per nm² at 2.10 Å, O–In 2.5 per nm² at 2.15 Å, O–Cu 1.2 per nm² at 2.29 Å, Nb–Cu 2.5 per nm² at 3.30–3.31 Å", "structure": {"cell_A": [[0.0, 6.091, 0.0], [-13.197, 0.0, 0.0], [0.0, 0.0, 64.0]], "symbols": "O Cu In O O Cu In O O Cu In O O Cu In O O Cu In O O Cu In O O Cu In O O Cu In O O Cu In O O Cu In O O Cu In O O Cu In O O Cu In O O Cu In O O Cu In O O Cu In O O Cu In O O Cu In O O Cu In O O Cu In O O Cu In O O Cu In O O Cu In O O Cu In O O Cu In O O Cu In O O Cu In O O Cu In O O Cu In O O Cu In O O Cu In O O Cu In O O Cu In O O Cu In O O Cu In O O Cu In O O O O O Nb Nb O O O O Nb Nb O O Nb Nb O O Nb Nb O O O O O O O O Nb Nb O O Nb Nb O O Nb Nb O O O O Nb Nb O O O O O O O O Nb Nb O O O O Nb Nb O O Nb Nb O O Nb Nb O O O O O O O O Nb Nb Nb Nb O O O O Nb Nb O O O O Nb Nb O O O O O O O O Nb Nb O O O O Nb Nb O O Nb Nb O O Nb Nb O O O O O O O O Nb Nb O O Nb Nb O O Nb Nb O O O O Nb Nb O O O O O O O O Nb Nb O O O O Nb Nb O O Nb Nb O O Nb Nb O O O O O O O O Nb Nb O O Nb Nb O O Nb Nb O O O O Nb Nb O O O O", "substrate_atoms": 144, "positions_from_the_learned_potential_A": [[-6.6, 0.64, 6.66], [-6.6, 5.0, 7.26], [-8.25, 1.77, 7.26], [-6.6, 3.21, 7.69], [-8.25, 1.6, 9.41], [-8.25, 5.95, 9.97], [-6.6, 2.92, 9.87], [-8.25, 4.2, 10.47], [-6.6, 2.47, 12.02], [-6.6, 0.73, 12.59], [-8.25, 3.78, 12.59], [-6.6, 5.08, 13.17], [-8.25, 3.36, 14.74], [-8.25, 1.62, 15.31], [-6.6, 4.67, 15.31], [-8.25, 5.98, 15.88], [-6.6, 4.26, 17.45], [-6.6, 2.52, 18.02], [-8.25, 5.56, 18.02], [-6.6, 0.78, 18.59], [-8.25, 5.15, 20.16], [-8.25, 3.41, 20.74], [-6.6, 0.37, 20.74], [-8.25, 1.67, 21.31], [-6.6, 6.04, 22.88], [-6.6, 4.3, 23.45], [-8.25, 1.26, 23.45], [-9.9, 2.57, 24.02], [-8.24, 0.85, 25.6], [-8.29, 5.2, 26.16], [-6.61, 2.21, 26.13], [-8.32, 3.47, 26.72], [-6.61, 1.83, 28.24], [-10.0, 6.07, 29.05], [-8.21, 3.19, 28.87], [-10.03, 4.27, 29.68], [-3.3, 0.64, 6.66], [-3.3, 5.0, 7.26], [-4.95, 1.77, 7.26], [-3.3, 3.21, 7.69], [-4.95, 1.6, 9.41], [-4.95, 5.95, 9.97], [-3.3, 2.92, 9.87], [-4.95, 4.2, 10.47], [-3.3, 2.47, 12.02], [-3.3, 0.73, 12.59], [-4.95, 3.78, 12.59], [-3.3, 5.08, 13.17], [-4.95, 3.36, 14.74], [-4.95, 1.62, 15.31], [-3.3, 4.67, 15.31], [-4.95, 5.98, 15.88], [-3.3, 4.26, 17.45], [-3.3, 2.52, 18.02], [-4.95, 5.56, 18.02], [-3.3, 0.78, 18.59], [-4.95, 5.15, 20.16], [-4.95, 3.41, 20.74], [-3.3, 0.37, 20.74], [-4.95, 1.67, 21.31], [-3.3, 6.04, 22.88], [-3.3, 4.3, 23.45], [-4.95, 1.26, 23.45], [-6.6, 2.57, 24.02], [-4.96, 0.85, 25.59], [-4.92, 5.21, 26.14], [-3.3, 2.1, 26.18], [-4.89, 3.45, 26.65], [-3.3, 1.75, 28.45], [-6.54, 0.05, 28.6], [-4.98, 3.12, 28.77], [-6.52, 4.42, 29.11], [-0.0, 0.64, 6.66], [-13.2, 5.0, 7.26], [-1.65, 1.77, 7.26], [-13.2, 3.21, 7.69], [-1.65, 1.6, 9.41], [-1.65, 5.95, 9.97], [-0.0, 2.92, 9.87], [-1.65, 4.2, 10.47], [-0.0, 2.47, 12.02], [-0.0, 0.73, 12.59], [-1.65, 3.78, 12.59], [-0.0, 5.08, 13.17], [-1.65, 3.36, 14.74], [-1.65, 1.62, 15.31], [-0.0, 4.67, 15.31], [-1.65, 5.98, 15.88], [-0.0, 4.26, 17.45], [-0.0, 2.52, 18.02], [-1.65, 5.56, 18.02], [-0.0, 0.78, 18.59], [-1.65, 5.15, 20.16], [-1.65, 3.41, 20.74], [-0.0, 0.37, 20.74], [-1.65, 1.67, 21.31], [-0.0, 6.04, 22.88], [-0.0, 4.3, 23.45], [-1.65, 1.26, 23.45], [-3.3, 2.57, 24.02], [-1.64, 0.85, 25.6], [-1.7, 5.2, 26.16], [-0.01, 2.21, 26.13], [-1.72, 3.47, 26.72], [-0.01, 1.85, 28.24], [-3.41, 6.07, 29.05], [-1.62, 3.2, 28.86], [-3.44, 4.28, 29.68], [-9.9, 0.64, 6.66], [-9.9, 5.0, 7.26], [-11.55, 1.77, 7.26], [-9.9, 3.21, 7.69], [-11.55, 1.6, 9.41], [-11.55, 5.95, 9.97], [-9.9, 2.92, 9.87], [-11.55, 4.2, 10.47], [-9.9, 2.47, 12.02], [-9.9, 0.73, 12.59], [-11.55, 3.78, 12.59], [-9.9, 5.08, 13.17], [-11.55, 3.36, 14.74], [-11.55, 1.62, 15.31], [-9.9, 4.67, 15.31], [-11.55, 5.98, 15.88], [-9.9, 4.26, 17.45], [-9.9, 2.52, 18.02], [-11.55, 5.56, 18.02], [-9.9, 0.78, 18.59], [-11.55, 5.15, 20.16], [-11.55, 3.41, 20.74], [-9.9, 0.37, 20.74], [-11.55, 1.67, 21.31], [-9.9, 6.04, 22.88], [-9.9, 4.3, 23.45], [-11.55, 1.26, 23.45], [-13.2, 2.57, 24.02], [-11.56, 0.85, 25.59], [-11.51, 5.21, 26.13], [-9.89, 2.09, 26.18], [-11.48, 3.45, 26.64], [-9.9, 1.75, 28.45], [-13.14, 0.06, 28.59], [-11.57, 3.13, 28.76], [-13.12, 4.43, 29.1], [-10.63, 0.51, 57.3], [-4.04, 0.63, 57.34], [-10.64, 3.59, 57.24], [-4.03, 3.64, 57.26], [-7.33, 3.43, 55.84], [-0.74, 3.76, 55.83], [-2.07, 5.19, 56.33], [-8.66, 1.99, 56.32], [-5.95, 2.01, 56.25], [-12.56, 5.17, 56.26], [-10.73, 1.99, 56.18], [-4.13, 5.29, 56.2], [-6.08, 5.13, 56.16], [-12.68, 2.04, 56.13], [-10.51, 5.09, 56.04], [-3.9, 2.19, 56.07], [-1.97, 1.99, 56.16], [-8.57, 5.18, 56.17], [-0.72, 0.42, 55.62], [-7.32, 0.67, 55.62], [-10.58, 3.58, 54.64], [-3.99, 3.61, 54.64], [-10.68, 0.55, 54.7], [-4.08, 0.53, 54.72], [-7.5, 3.84, 54.03], [-0.9, 3.32, 54.04], [-7.4, 0.5, 53.82], [-0.79, 0.6, 53.82], [-4.07, 3.78, 52.61], [-10.65, 3.4, 52.6], [-2.91, 1.99, 52.59], [-9.51, 5.2, 52.58], [-7.61, 4.97, 52.43], [-1.01, 2.22, 52.42], [-12.02, 5.08, 52.62], [-5.42, 2.09, 52.63], [-7.37, 2.3, 52.6], [-0.77, 4.89, 52.63], [-12.19, 2.07, 52.61], [-5.59, 5.14, 52.64], [-2.67, 5.33, 52.58], [-9.26, 1.84, 52.56], [-10.8, 0.66, 52.32], [-4.2, 0.44, 52.31], [-7.37, 0.54, 51.2], [-0.77, 0.56, 51.21], [-7.37, 3.65, 51.0], [-0.82, 3.55, 51.02], [-4.08, 3.53, 50.62], [-10.63, 3.64, 50.61], [-4.07, 0.55, 50.42], [-10.68, 0.53, 50.41], [-0.73, 0.4, 49.31], [-7.35, 0.67, 49.31], [-8.84, 1.96, 49.11], [-2.24, 5.26, 49.13], [-12.49, 5.13, 49.1], [-5.87, 1.96, 49.09], [-4.16, 4.89, 49.06], [-10.78, 2.29, 49.06], [-12.67, 2.07, 49.11], [-6.06, 5.12, 49.1], [-3.92, 2.26, 49.05], [-10.51, 4.93, 49.05], [-8.62, 5.13, 49.09], [-2.03, 2.0, 49.11], [-7.34, 3.39, 48.98], [-0.82, 3.75, 48.98], [-4.04, 0.53, 47.68], [-10.69, 0.55, 47.68], [-4.08, 3.55, 47.53], [-10.65, 3.62, 47.54], [-0.76, 0.58, 47.23], [-7.37, 0.51, 47.22], [-0.81, 3.61, 47.08], [-7.38, 3.59, 47.08], [-10.72, 0.74, 45.78], [-4.05, 0.38, 45.78], [-0.92, 1.89, 45.7], [-7.53, 5.3, 45.7], [-9.42, 5.11, 45.67], [-2.81, 2.12, 45.65], [-5.36, 2.08, 45.64], [-11.98, 5.09, 45.66], [-0.67, 5.34, 45.7], [-7.25, 1.85, 45.7], [-5.56, 5.06, 45.65], [-12.17, 2.2, 45.67], [-9.2, 2.15, 45.66], [-2.6, 4.99, 45.63], [-4.1, 3.74, 45.44], [-10.68, 3.47, 45.44], [-0.77, 3.59, 44.34], [-7.37, 3.61, 44.34], [-0.77, 0.6, 44.14], [-7.42, 0.51, 44.15], [-10.68, 0.49, 43.75], [-4.03, 0.59, 43.75], [-10.67, 3.6, 43.56], [-4.08, 3.57, 43.55], [-7.32, 3.44, 42.45], [-0.75, 3.71, 42.45], [-2.24, 5.0, 42.24], [-8.84, 2.21, 42.26], [-5.89, 2.09, 42.24], [-12.47, 5.01, 42.22], [-10.76, 1.85, 42.19], [-4.19, 5.33, 42.19], [-6.08, 5.11, 42.24], [-12.65, 2.07, 42.24], [-10.52, 5.3, 42.19], [-3.91, 1.88, 42.19], [-2.02, 2.08, 42.23], [-8.63, 5.04, 42.24], [-0.75, 0.35, 42.12], [-7.42, 0.7, 42.11], [-10.64, 3.58, 40.81], [-4.09, 3.59, 40.82], [-10.67, 0.51, 40.66], [-4.05, 0.58, 40.67], [-7.36, 3.63, 40.36], [-0.77, 3.56, 40.36], [-7.41, 0.57, 40.21], [-0.78, 0.54, 40.21], [-4.12, 3.79, 38.91], [-10.65, 3.43, 38.91], [-2.82, 2.06, 38.8], [-9.4, 5.17, 38.78], [-7.52, 4.93, 38.84], [-0.93, 2.26, 38.84], [-11.96, 5.13, 38.78], [-5.38, 2.04, 38.79], [-7.27, 2.29, 38.83], [-0.65, 4.9, 38.84], [-12.16, 2.02, 38.79], [-5.57, 5.25, 38.8], [-2.6, 5.2, 38.79], [-9.2, 1.95, 38.77], [-10.7, 0.7, 38.57], [-4.08, 0.42, 38.58], [-7.37, 0.54, 37.47], [-0.77, 0.56, 37.48], [-7.37, 3.65, 37.27], [-0.82, 3.55, 37.28], [-4.08, 3.53, 36.89], [-10.63, 3.64, 36.88], [-4.07, 0.55, 36.69], [-10.68, 0.53, 36.68], [-0.79, 0.4, 35.58], [-7.39, 0.67, 35.57], [-8.87, 1.96, 35.3], [-2.28, 5.23, 35.31], [-12.51, 5.17, 35.47], [-5.9, 1.96, 35.46], [-4.22, 4.89, 35.33], [-10.83, 2.29, 35.34], [-12.7, 2.07, 35.46], [-6.09, 5.12, 35.45], [-3.97, 2.27, 35.32], [-10.56, 4.9, 35.31], [-8.66, 5.12, 35.34], [-2.07, 2.03, 35.33], [-7.36, 3.39, 35.27], [-0.8, 3.77, 35.28], [-4.29, 0.55, 33.99], [-10.9, 0.56, 34.0], [-4.01, 3.59, 33.76], [-10.61, 3.57, 33.76], [-0.61, 0.56, 33.53], [-7.22, 0.46, 33.52], [-0.54, 3.57, 33.37], [-7.12, 3.58, 33.37], [-10.85, 0.58, 32.16], [-4.26, 0.58, 32.15], [-9.24, 5.32, 32.22], [-2.7, 1.89, 32.15], [-0.47, 1.89, 32.02], [-7.06, 5.3, 31.97], [-5.13, 2.27, 31.42], [-11.72, 4.93, 31.71], [-0.46, 5.34, 31.96], [-7.07, 1.85, 32.02], [-5.12, 4.92, 31.71], [-11.73, 2.28, 31.44], [-9.3, 1.88, 32.15], [-2.63, 5.33, 32.21], [-3.4, 3.66, 31.75], [-10.0, 3.65, 31.74], [-1.36, 3.51, 31.0], [-7.96, 3.51, 31.0], [-0.92, 0.59, 30.6], [-7.53, 0.57, 30.61]], "relaxed_positions_A": [[-6.6, 0.64, 6.66], [-6.6, 5.0, 7.26], [-8.25, 1.77, 7.26], [-6.6, 3.21, 7.69], [-8.25, 1.6, 9.41], [-8.25, 5.95, 9.97], [-6.6, 2.92, 9.87], [-8.25, 4.2, 10.47], [-6.6, 2.47, 12.02], [-6.6, 0.73, 12.59], [-8.25, 3.78, 12.59], [-6.6, 5.08, 13.17], [-8.25, 3.36, 14.74], [-8.25, 1.62, 15.31], [-6.6, 4.67, 15.31], [-8.25, 5.98, 15.88], [-6.6, 4.26, 17.45], [-6.6, 2.52, 18.02], [-8.25, 5.56, 18.02], [-6.6, 0.78, 18.59], [-8.25, 5.15, 20.16], [-8.25, 3.41, 20.74], [-6.6, 0.37, 20.74], [-8.25, 1.67, 21.31], [-6.6, 6.04, 22.88], [-6.6, 4.3, 23.45], [-8.25, 1.26, 23.45], [-9.9, 2.57, 24.02], [-8.24, 0.84, 25.6], [-8.27, 5.2, 26.17], [-6.61, 2.2, 26.13], [-8.31, 3.46, 26.74], [-6.6, 1.79, 28.23], [-10.05, 6.05, 29.05], [-8.21, 3.13, 28.89], [-10.08, 4.26, 29.71], [-3.3, 0.64, 6.66], [-3.3, 5.0, 7.26], [-4.95, 1.77, 7.26], [-3.3, 3.21, 7.69], [-4.95, 1.6, 9.41], [-4.95, 5.95, 9.97], [-3.3, 2.92, 9.87], [-4.95, 4.2, 10.47], [-3.3, 2.47, 12.02], [-3.3, 0.73, 12.59], [-4.95, 3.78, 12.59], [-3.3, 5.08, 13.17], [-4.95, 3.36, 14.74], [-4.95, 1.62, 15.31], [-3.3, 4.67, 15.31], [-4.95, 5.98, 15.88], [-3.3, 4.26, 17.45], [-3.3, 2.52, 18.02], [-4.95, 5.56, 18.02], [-3.3, 0.78, 18.59], [-4.95, 5.15, 20.16], [-4.95, 3.41, 20.74], [-3.3, 0.37, 20.74], [-4.95, 1.67, 21.31], [-3.3, 6.04, 22.88], [-3.3, 4.3, 23.45], [-4.95, 1.26, 23.45], [-6.6, 2.57, 24.02], [-4.96, 0.85, 25.59], [-4.94, 5.21, 26.16], [-3.3, 2.11, 26.18], [-4.89, 3.45, 26.67], [-3.3, 1.74, 28.45], [-6.49, 0.0, 28.58], [-4.99, 3.08, 28.79], [-6.53, 4.39, 29.13], [-0.0, 0.64, 6.66], [-13.2, 5.0, 7.26], [-1.65, 1.77, 7.26], [-13.2, 3.21, 7.69], [-1.65, 1.6, 9.41], [-1.65, 5.95, 9.97], [-0.0, 2.92, 9.87], [-1.65, 4.2, 10.47], [0.0, 2.47, 12.02], [0.0, 0.73, 12.59], [-1.65, 3.78, 12.59], [0.0, 5.08, 13.17], [-1.65, 3.36, 14.74], [-1.65, 1.62, 15.31], [0.0, 4.67, 15.31], [-1.65, 5.98, 15.88], [0.0, 4.26, 17.45], [0.0, 2.52, 18.02], [-1.65, 5.56, 18.02], [0.0, 0.78, 18.59], [-1.65, 5.15, 20.16], [-1.65, 3.41, 20.74], [0.0, 0.37, 20.74], [-1.65, 1.67, 21.31], [0.0, 6.04, 22.88], [0.0, 4.3, 23.45], [-1.65, 1.26, 23.45], [-3.3, 2.57, 24.02], [-1.65, 0.85, 25.59], [-1.67, 5.2, 26.16], [-0.01, 2.2, 26.13], [-1.72, 3.46, 26.73], [-0.01, 1.79, 28.22], [-3.44, 6.07, 29.06], [-1.61, 3.15, 28.88], [-3.49, 4.28, 29.71], [-9.9, 0.64, 6.66], [-9.9, 5.0, 7.26], [-11.55, 1.77, 7.26], [-9.9, 3.21, 7.69], [-11.55, 1.6, 9.41], [-11.55, 5.95, 9.97], [-9.9, 2.92, 9.87], [-11.55, 4.2, 10.47], [-9.9, 2.47, 12.02], [-9.9, 0.73, 12.59], [-11.55, 3.78, 12.59], [-9.9, 5.08, 13.17], [-11.55, 3.36, 14.74], [-11.55, 1.62, 15.31], [-9.9, 4.67, 15.31], [-11.55, 5.98, 15.88], [-9.9, 4.26, 17.45], [-9.9, 2.52, 18.02], [-11.55, 5.56, 18.02], [-9.9, 0.78, 18.59], [-11.55, 5.15, 20.16], [-11.55, 3.41, 20.74], [-9.9, 0.37, 20.74], [-11.55, 1.67, 21.31], [-9.9, 6.04, 22.88], [-9.9, 4.3, 23.45], [-11.55, 1.26, 23.45], [-13.2, 2.57, 24.02], [-11.55, 0.85, 25.59], [-11.54, 5.2, 26.15], [-9.89, 2.1, 26.18], [-11.49, 3.44, 26.66], [-9.9, 1.72, 28.44], [-13.09, 0.0, 28.57], [-11.58, 3.07, 28.78], [-13.11, 4.38, 29.09], [-10.6, 0.53, 57.32], [-4.01, 0.65, 57.36], [-10.6, 3.61, 57.26], [-4.0, 3.66, 57.28], [-7.3, 3.45, 55.86], [-0.71, 3.78, 55.86], [-2.04, 5.21, 56.35], [-8.63, 2.01, 56.34], [-5.92, 2.03, 56.27], [-12.53, 5.19, 56.28], [-10.7, 2.01, 56.2], [-4.1, 5.31, 56.22], [-6.05, 5.15, 56.18], [-12.65, 2.06, 56.15], [-10.48, 5.11, 56.06], [-3.87, 2.21, 56.09], [-1.94, 2.01, 56.18], [-8.54, 5.2, 56.19], [-0.69, 0.44, 55.64], [-7.29, 0.69, 55.64], [-10.55, 3.6, 54.66], [-3.96, 3.63, 54.66], [-10.65, 0.57, 54.72], [-4.04, 0.55, 54.74], [-7.47, 3.86, 54.05], [-0.87, 3.34, 54.06], [-7.37, 0.52, 53.84], [-0.76, 0.62, 53.84], [-4.04, 3.8, 52.63], [-10.62, 3.42, 52.62], [-2.88, 2.01, 52.61], [-9.48, 5.22, 52.6], [-7.58, 4.99, 52.45], [-0.98, 2.24, 52.45], [-11.99, 5.1, 52.64], [-5.39, 2.11, 52.65], [-7.34, 2.32, 52.62], [-0.74, 4.91, 52.65], [-12.16, 2.09, 52.63], [-5.56, 5.16, 52.66], [-2.64, 5.35, 52.6], [-9.23, 1.86, 52.58], [-10.77, 0.68, 52.34], [-4.17, 0.46, 52.33], [-7.34, 0.56, 51.22], [-0.74, 0.58, 51.23], [-7.34, 3.67, 51.02], [-0.79, 3.57, 51.04], [-4.05, 3.55, 50.64], [-10.6, 3.66, 50.63], [-4.04, 0.57, 50.44], [-10.65, 0.55, 50.43], [-0.7, 0.42, 49.34], [-7.32, 0.69, 49.33], [-8.81, 1.98, 49.13], [-2.21, 5.28, 49.15], [-12.46, 5.15, 49.12], [-5.84, 1.98, 49.11], [-4.13, 4.91, 49.08], [-10.75, 2.31, 49.08], [-12.64, 2.09, 49.13], [-6.03, 5.14, 49.12], [-3.89, 2.28, 49.07], [-10.48, 4.95, 49.07], [-8.59, 5.15, 49.11], [-2.0, 2.02, 49.13], [-7.31, 3.41, 49.0], [-0.79, 3.77, 49.0], [-4.01, 0.55, 47.7], [-10.66, 0.57, 47.7], [-4.05, 3.57, 47.55], [-10.62, 3.64, 47.56], [-0.73, 0.6, 47.25], [-7.34, 0.53, 47.24], [-0.78, 3.63, 47.1], [-7.35, 3.61, 47.1], [-10.69, 0.76, 45.8], [-4.02, 0.4, 45.8], [-0.89, 1.91, 45.72], [-7.5, 5.32, 45.72], [-9.39, 5.13, 45.69], [-2.78, 2.14, 45.67], [-5.33, 2.1, 45.66], [-11.95, 5.11, 45.68], [-0.64, 5.36, 45.72], [-7.22, 1.87, 45.72], [-5.53, 5.08, 45.67], [-12.14, 2.22, 45.69], [-9.17, 2.17, 45.68], [-2.57, 5.01, 45.65], [-4.07, 3.76, 45.46], [-10.65, 3.49, 45.46], [-0.74, 3.61, 44.36], [-7.34, 3.63, 44.36], [-0.74, 0.62, 44.16], [-7.39, 0.53, 44.17], [-10.64, 0.51, 43.77], [-4.0, 0.61, 43.77], [-10.64, 3.62, 43.58], [-4.05, 3.59, 43.57], [-7.29, 3.46, 42.47], [-0.72, 3.73, 42.47], [-2.21, 5.02, 42.26], [-8.81, 2.23, 42.28], [-5.86, 2.11, 42.26], [-12.44, 5.03, 42.24], [-10.73, 1.87, 42.21], [-4.16, 5.35, 42.21], [-6.05, 5.13, 42.26], [-12.62, 2.09, 42.26], [-10.49, 5.32, 42.21], [-3.88, 1.9, 42.21], [-1.99, 2.1, 42.25], [-8.6, 5.06, 42.26], [-0.72, 0.37, 42.14], [-7.39, 0.72, 42.13], [-10.61, 3.6, 40.83], [-4.06, 3.61, 40.84], [-10.64, 0.53, 40.68], [-4.02, 0.6, 40.69], [-7.33, 3.65, 40.38], [-0.74, 3.58, 40.38], [-7.38, 0.59, 40.23], [-0.75, 0.56, 40.23], [-4.09, 3.81, 38.93], [-10.62, 3.45, 38.93], [-2.79, 2.08, 38.83], [-9.37, 5.19, 38.8], [-7.48, 4.95, 38.86], [-0.9, 2.28, 38.86], [-11.93, 5.15, 38.8], [-5.35, 2.06, 38.81], [-7.24, 2.31, 38.85], [-0.62, 4.92, 38.86], [-12.13, 2.04, 38.81], [-5.54, 5.27, 38.82], [-2.57, 5.22, 38.81], [-9.17, 1.97, 38.79], [-10.67, 0.72, 38.59], [-4.05, 0.44, 38.6], [-7.34, 0.56, 37.49], [-0.74, 0.58, 37.5], [-7.34, 3.67, 37.29], [-0.79, 3.57, 37.3], [-4.05, 3.55, 36.91], [-10.6, 3.66, 36.9], [-4.04, 0.57, 36.71], [-10.65, 0.55, 36.7], [-0.75, 0.42, 35.58], [-7.36, 0.69, 35.58], [-8.84, 1.99, 35.36], [-2.24, 5.24, 35.36], [-12.49, 5.2, 35.49], [-5.88, 1.98, 35.48], [-4.17, 4.9, 35.35], [-10.77, 2.31, 35.36], [-12.67, 2.08, 35.47], [-6.06, 5.14, 35.46], [-3.95, 2.3, 35.34], [-10.54, 4.92, 35.33], [-8.64, 5.14, 35.37], [-2.03, 2.06, 35.37], [-7.33, 3.45, 35.28], [-0.76, 3.75, 35.27], [-4.24, 0.6, 34.02], [-10.85, 0.59, 34.03], [-3.99, 3.61, 33.75], [-10.59, 3.6, 33.76], [-0.61, 0.59, 33.6], [-7.24, 0.45, 33.59], [-0.6, 3.58, 33.38], [-7.18, 3.63, 33.37], [-10.87, 0.62, 32.19], [-4.27, 0.63, 32.18], [-9.27, 5.34, 32.23], [-2.71, 1.91, 32.16], [-0.5, 1.86, 32.01], [-7.11, 5.37, 31.95], [-5.13, 2.31, 31.4], [-11.75, 4.97, 31.73], [-0.5, 5.39, 31.97], [-7.09, 1.87, 32.05], [-5.15, 4.98, 31.73], [-11.72, 2.29, 31.4], [-9.31, 1.9, 32.21], [-2.66, 5.36, 32.25], [-3.4, 3.69, 31.72], [-10.01, 3.66, 31.72], [-1.44, 3.53, 30.98], [-8.04, 3.51, 31.0], [-0.93, 0.59, 30.53], [-7.54, 0.64, 30.56]], "largest_force_eV_per_A": 0.067}, "notes_on_the_results": {"warnings": ["The slab of CuInO₂ carries a field, by which its levels are put 0.13 eV lower at the interface than in its middle. The values are less sure for that.", "The slab of NbO₂ carries a field, by which its levels are put 0.17 eV higher at the interface than in its middle. The values are less sure for that.", "In the slab of NbO₂, the elements' potentials have shifted from the bulk's by amounts that differ by 0.26 eV, and their mean places its edges.", "Alone, the slab of NbO₂ has states deep in its gap, as a face that isn't fully reconstructed does. Its bare levels, the dipole and the work may therefore be far from a real surface's, and so may the line-up where the crystals hardly bond.", "The joined cell has next to no gap in r²SCAN, so the offsets depend on how the states there are filled."]}, "run_times": ["structure search with the learned potential PET-MAD and D3 (336 atoms): 1,291 s on 16 vCPUs (AMD EPYC).", "r²SCAN+rVV10 potentials and edges of a bulk crystal in our DFT code, 2 runs (4 to 48 atoms): 5 to 22 s each on 16 vCPUs (AMD EPYC).", "HSE06 band edges of a bulk crystal in our DFT code (4 atoms): 9 s on 16 vCPUs (AMD EPYC).", "HSE06 band edges of a bulk crystal in our DFT code (48 atoms): 22 s on 60 vCPUs (AMD EPYC).", "r²SCAN+rVV10 relaxation of a slab in our DFT code, 3 runs (336 atoms): 2,387 to 3,844 s each on 60 vCPUs (AMD EPYC, Intel Xeon).", "r²SCAN+rVV10 single point of a slab in our DFT code, 2 runs (336 atoms): 654 to 663 s each on 60 vCPUs (Intel Xeon).", "r²SCAN+rVV10 relaxation of a slab in our DFT code, 3 runs (144 to 192 atoms): 225 to 1,234 s each on 16 vCPUs (AMD EPYC).", "r²SCAN+rVV10 single point of a slab in our DFT code, 3 runs (144 to 192 atoms): 141 to 149 s each on 16 vCPUs (AMD EPYC, Intel Xeon)."]}